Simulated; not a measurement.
{"formula": "SrSnSe3", "space_group": "Pnma", "property": "orbital make-up of the electronic states", "method": {"name": "r²SCAN+rVV10, with Löwdin's projections of the states", "program": "our DFT code", "known_error": "In our tests on 61 crystals, our DFT code and VASP agreed within 0.05 eV on a centre and 1 point on a share nine times in ten, but another choice of orbitals often changes a share by 10 to 60% of itself, and typically moves a centre by 0.1 eV, or by 0.3 for an early metal's d and 0.7 for a metal's p."}, "notes": ["Our DFT code projects the states on free atoms' orbitals, made orthogonal by Löwdin's method, and our own script averages over energy, so counts and shares are approximate.", "A shell's centre is the mean energy of the middle 80% of its filled states, over all its element's atoms, and its marks are the means around their 10% and 90% points. Its count includes its share of the bonds, so a formally empty shell has one too.", "Energies are from the valence-band top, and states are counted down to −17 eV. A shell may have gaps between its marks, so its centre is a mean and needn't be a level. Weight in a distant band can pull a mark far out, and the centre too.", "The shares of the highest filled and the lowest empty state are means over any states that are degenerate with them. Those within 0.3 eV can differ, since a flatter band nearby can outweigh that state.", "The rest of the states lies in shells that aren't named, such as most elements' outer s, or in no orbital, as between the atoms. Most metals' empty p shells aren't projected on, so their neighbours' counts and shares take in part of that weight.", "The empty d shell of Sr is projected on for the shares, and not for the counts.", "The d shell of Sr is wide enough to take in part of the neighbours' states, so its weight in the filled states can be too high.", "These states are calculated without spin–orbit coupling, which would split Se 4p and Sn 5p."], "caution": "The crystal's structure or ground state is in some doubt; see the notes after the results.", "values": {"filled_shells": {"Sn 5s": {"electrons_per_atom": 1.3, "centre_eV": -7.8, "lower_mark_eV": -13.4, "upper_mark_eV": -5.0}, "Sn 5p": {"electrons_per_atom": 2.1, "centre_eV": null, "lower_mark_eV": null, "upper_mark_eV": -2.0}, "Se 4p": {"electrons_per_atom": 4.8, "centre_eV": -2.27, "lower_mark_eV": -5.0, "upper_mark_eV": -0.7}}, "shares_within_0.3_eV_of_the_valence_band_top_percent": {"Se 4p": 89, "Sn 5p": 3, "Sr 4d": 3, "Sn 5s": 2, "the rest": 3}, "shares_within_0.3_eV_of_the_conduction_band_bottom_percent": {"Se 4p": 48, "Sn 5s": 32, "Sr 4d": 8, "Sn 5p": 4, "the rest": 7}, "shares_of_the_highest_filled_state_percent": {"Se 4p": 92, "Sn 5p": 3, "Sr 4d": 2, "Sn 5s": 1, "the rest": 3}, "shares_of_the_lowest_empty_state_percent": {"Se 4p": 47, "Sn 5s": 32, "Sr 4d": 9, "Sn 5p": 3, "the rest": 9}}, "structure": {"cell": {"a": 8.562, "b": 4.06, "c": 14.845}, "sites": [["Sr", "4c", 0.0824, 0.25, 0.1768], ["Sn", "4c", 0.3275, 0.25, 0.9397], ["Se", "4c", 0.1958, 0.25, 0.7816], ["Se", "4c", 0.3545, 0.25, 0.503], ["Se", "4c", 0.4697, 0.25, 0.1075]], "relaxed_in": "r²SCAN+rVV10", "starting_structure": "a guess, made by putting other elements into another crystal's structure, and relaxing or resizing it with learned potentials"}, "ground_state": {"method": "r²SCAN+rVV10", "program": "our DFT code", "energy_above_hull_meV_per_atom": 2, "magnetic_order": "none"}, "notes_on_the_results": {"notes": ["Part of Sn 5p lies far down, among the s bands, which pull its lower mark down to −13.0 eV, and can pull its centre too, which comes out at −5.47 eV, so neither is given as a value.", "The remaining notes are on the crystal's structure and ground state.", "In r²SCAN+rVV10, a gap as narrow as this crystal's is often half the real one, or less."]}, "run_times": {"this_property": ["Our DFT code, r²SCAN+rVV10 single point with density of states, 2 runs (20 atoms, 84 k-points, 392-point k-mesh for the density of states): 71 to 78 s each on 16 vCPUs (AMD EPYC).", "Of these, the runs added for the analysis of the shells (methods run: r²SCAN+rVV10) used 21 vCPU-minutes.", "Of these, the runs added for the analysis of the band edges (methods run: r²SCAN+rVV10) used 19 vCPU-minutes.", "A calculation may also rest on runs that weren't added for it."]}}